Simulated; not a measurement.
{"property": "how strain changes a point defect's energies", "host": "β-Si3N4", "formula": "Si3N4", "defect": "a vacancy of N", "symbol": "v_N", "method": "Plane-wave PAW DFT, in a supercell of 168 sites with one k-point away from Γ, Gaussian smearing of 0.01 eV and no symmetry, at 0 K and without vibrations, dispersion or spin–orbit coupling. Each charge starts from its own lowest site, structure and spin, which a search of many sites, rebonded shapes and random moves had found in r²SCAN and HSE06, without strain and with an older build. HSE06 relaxed the atoms to 0.005 eV/Å without strain, and to 0.01 at each strain of the series. DD-r²SCAN and r²SCAN each moved the atoms again, without strain. Each method has its own lattice and elastic constants, and its cutoff's middle is 510 eV in HSE06, 570 eV in DD-r²SCAN and 570 eV in r²SCAN. DD-r²SCAN is a dielectric-dependent global hybrid on r²SCAN, whose 24.8% of exact exchange is the inverse of r²SCAN's optical permittivity. Each relaxed cell was searched for lower electronic states, with an open shell's net spin held. A strained one starts from the unstrained structure and magnetic order, so another form may come lower under strain. Dipoles come from the stress less the perfect supercell's, averaged over the defect's own symmetry. Charged formation energies have Kumagai and Oba's correction, with r²SCAN's static permittivity and its slope in the strain. Their dipoles take the band edge's own slope, in place of the program's estimated offset.", "known_error": "Against measurements, and as a share of their mean size, HSE06 missed the volumes of 12 dopants in Si, Ge, GaAs and diamond by 20% on average, the pressure shifts of 16 levels in Si, Ge, GaAs and InP by 19%, and the traceless dipoles of 6 defects in Si and diamond by 26%, with every clear sign right. Most of those levels' shifts are largely the band's own. No other host was checked, and so no oxide or nitride.", "definitions": "Strain and stress are positive in tension. The conventional cell's a lies along x and its b in the plane of x and y, and tensors are listed as xx, yy, zz, yz, xz and xy. The elastic dipole is minus the formation energy's slope in the strain, with the atoms' chemical potentials fixed. The relaxation volume is that energy's slope in the pressure, where 1 Å³ is 6.24 meV/GPa. It's the crystal's change of volume at a fixed number of sites. An atom's listed neighbours are only its nearest, and may leave out bonds that are over about a tenth longer. So these volumes and the series leave out the new site that a vacancy's atom may take elsewhere, which its formation volume and enthalpy would include. A charged defect's values depend on where its electrons go, and have the Fermi level tied to the valence band's top unless they name the conduction band. Where a strain splits either edge, dipoles and slopes take its mean, while the series takes the highest valence state and the lowest conduction one. Under biaxial strain the crystal is a film on the named plane with a free face, and under uniaxial stress a bar along the named direction with free sides, both by linear elasticity. Slopes are for the printed orientation under each equivalent plane or direction. The series takes at each sign the one that lowers the energy most, as if the defect could turn. Each charge is oriented and turned by itself, so the difference of two charges' printed slopes needn't be a level's. The values hold only for the printed form and its copies under the host's symmetry. Any form on an unlike site or along an unlike bond wasn't strained, though it can lie close in energy and have slopes of the other sign.", "notes": ["By the search it can also take the charge -3, -2 and +3, at which it wasn't strained.", "All the methods share a supercell and k-point that needn't have the host's symmetry. Where an unpaired electron has nearly equal orbitals to choose from, that can pick one or turn the dipole.", "At a uniaxial strain of +1% in HSE06, the charge 0 may have changed its form, as an atom moved 0.19 Å and its energy is 19 meV lower than the stresses account for."], "host_crystal": {"space_group": "P6_3/m", "a_b_c_Å": {"HSE06": [7.598, 7.598, 2.903], "DD-r²SCAN": [7.566, 7.566, 2.892], "r²SCAN": [7.605, 7.605, 2.906]}, "volume_per_atom_Å3": {"HSE06": 10.36, "DD-r²SCAN": 10.24, "r²SCAN": 10.4}, "bulk_modulus_GPa": {"HSE06": 257, "DD-r²SCAN": 269, "r²SCAN": 254}, "elastic_constants_in_HSE06_GPa": {"C11": 439, "C12": 199, "C13": 116, "C33": 571, "C44": 109, "C66": 120}, "band_gap_eV": {"HSE06": 5.78, "DD-r²SCAN": 7.01, "r²SCAN": 4.99}, "gap_under_pressure_meV_per_GPa": {"HSE06": 13.8, "DD-r²SCAN": 14.1, "r²SCAN": 14.4}, "dipole_to_add_per_unit_charge_for_the_conduction_band_in_HSE06_eV": [-4.3, -4.3, 21.1, 0.0, 0.0, 0.0]}, "states": [{"charge": 1, "net_spin_μB": 0, "structure_in_HSE06": {"point_group_within_0.1_Å": "-6", "in_words": "A site of N, which in the perfect crystal has 3 neighbours at a mean 1.73 Å, is empty, with 3 Si at 1.73 Å from its middle.", "nearest_atoms_Å": ["Si -0.21 -1.72 0.00", "Si -1.37 1.04 0.00", "Si 1.60 0.67 0.00"]}, "elastic_dipole_eV": {"HSE06": [-5.0, -5.0, -3.8, 0.0, 0.0, 0.0], "DD-r²SCAN": [-5.0, -5.0, -3.7, 0.0, 0.0, 0.0], "r²SCAN": [-4.4, -4.4, -3.3, 0.0, 0.0, 0.0]}, "relaxation_volume_Å3": {"HSE06": -2.9, "DD-r²SCAN": -2.7, "r²SCAN": -2.5}, "relaxation_volume_with_the_Fermi_level_at_the_conduction_band_Å3": {"HSE06": -0.7, "DD-r²SCAN": -0.5, "r²SCAN": -0.2}, "slopes_of_the_formation_energy": {"meV_per_%_of_biaxial_strain": {"(0 0 1)": {"HSE06": 84, "DD-r²SCAN": 85, "r²SCAN": 75}}, "meV_per_%_of_strain_under_uniaxial_stress": {"[1 0 0], [1 1 0], [0 1 0]": {"HSE06": 24, "DD-r²SCAN": 24, "r²SCAN": 22}}}}, {"charge": 0, "net_spin_μB": 1, "structure_in_HSE06": {"point_group_within_0.04_Å": "m", "in_words": "A site of N, which in the perfect crystal has 3 neighbours at a mean 1.73 Å, is empty, with 2 Si at 1.50 to 1.62 Å and 1 Si at 1.82 Å from its middle. The largest moments, in μB, are 0.35 on Si, 0.14 on Si and 0.11 on Si.", "nearest_atoms_Å": ["Si -1.24 0.84 0.00", "Si -0.33 -1.59 0.00", "Si 1.65 0.76 0.00"]}, "elastic_dipole_eV": {"HSE06": [0.1, -6.8, -3.6, 0.0, 0.0, 6.9], "DD-r²SCAN": [2.7, -8.8, -3.3, 0.0, 0.0, 5.8], "r²SCAN": [0.5, -6.5, -3.2, 0.0, 0.0, 6.7]}, "relaxation_volume_Å3": {"HSE06": -2.2, "DD-r²SCAN": -1.9, "r²SCAN": -1.9}, "slopes_of_the_formation_energy": {"meV_per_%_of_biaxial_strain": {"(0 0 1)": {"HSE06": 52, "DD-r²SCAN": 48, "r²SCAN": 48}}, "meV_per_%_of_strain_under_uniaxial_stress": {"[1 0 0]": {"HSE06": -34, "DD-r²SCAN": -68, "r²SCAN": -36}, "[1 1 0]": {"HSE06": -45, "DD-r²SCAN": -17, "r²SCAN": -44}, "[0 1 0]": {"HSE06": 125, "DD-r²SCAN": 126, "r²SCAN": 121}}}}, {"charge": -1, "net_spin_μB": 0, "structure_in_HSE06": {"point_group_within_0.1_Å": "m", "in_words": "A site of N, which in the perfect crystal has 3 neighbours at a mean 1.73 Å, is empty, with 1 Si at 1.26 Å and 2 Si at 1.70 Å from its middle. The host's other largest moves are Si by 0.48 Å.", "nearest_atoms_Å": ["Si -1.15 0.51 0.00", "Si 0.68 -0.32 1.52", "Si 0.68 -0.33 -1.52"]}, "elastic_dipole_eV": {"HSE06": [-12.0, -12.1, 12.2, 0.0, 0.0, 5.2], "DD-r²SCAN": [-12.4, -12.5, 12.9, 0.0, 0.0, 5.4], "r²SCAN": [-11.6, -11.7, 12.6, 0.0, 0.0, 5.3]}, "relaxation_volume_Å3": {"HSE06": -2.9, "DD-r²SCAN": -2.8, "r²SCAN": -2.6}, "relaxation_volume_with_the_Fermi_level_at_the_conduction_band_Å3": {"HSE06": -5.1, "DD-r²SCAN": -5.0, "r²SCAN": -4.9}, "slopes_of_the_formation_energy": {"meV_per_%_of_biaxial_strain": {"(0 0 1)": {"HSE06": 291, "DD-r²SCAN": 300, "r²SCAN": 283}}, "meV_per_%_of_strain_under_uniaxial_stress": {"[1 0 0]": {"HSE06": 83, "DD-r²SCAN": 86, "r²SCAN": 80}, "[1 1 0]": {"HSE06": 20, "DD-r²SCAN": 20, "r²SCAN": 17}, "[0 1 0]": {"HSE06": 148, "DD-r²SCAN": 153, "r²SCAN": 148}}}}], "levels": [{"transition": "(+1/0)", "above_the_valence_band_eV": {"HSE06": 2.85, "DD-r²SCAN": 3.38, "r²SCAN": 2.22}, "growth_of_its_distance_from_the_valence_band_meV_per_GPa": {"HSE06": 5, "DD-r²SCAN": 5, "r²SCAN": 4}, "growth_of_its_distance_from_the_conduction_band_meV_per_GPa": {"HSE06": 9, "DD-r²SCAN": 9, "r²SCAN": 11}}, {"transition": "(0/-1)", "notes": ["These charges' lowest forms are different centres, on unlike sites. So this level and its shifts hold only if the defect can move from one to the other."], "above_the_valence_band_eV": {"HSE06": 3.0, "DD-r²SCAN": 3.7, "r²SCAN": 2.46}, "growth_of_its_distance_from_the_valence_band_meV_per_GPa": {"HSE06": -4, "DD-r²SCAN": -6, "r²SCAN": -4}, "growth_of_its_distance_from_the_conduction_band_meV_per_GPa": {"HSE06": 18, "DD-r²SCAN": 20, "r²SCAN": 19}}], "agreement_of_the_methods": "Each of the defect's volumes and slopes has 3 methods. Of the 18 that aren't close to zero, they agree on every sign, and their range is a median 12% of the largest size. They agree on the order of the charges' volumes.", "series_in_HSE06": {"hydrostatic_pressure": {"volume_change_%": [-1.5, 0.0, 1.5], "pressure_GPa": [3.96, 0.0, -3.74], "band_gap_eV": [5.837, 5.784, 5.731], "charge_+1": {"change_in_formation_energy_meV": [-78, 0, 59], "the_same_at_the_conduction_band_meV": [-25, 0, 6], "mean_distance_from_an_empty_site_of_N_to_its_neighbours_Å": [1.701, 1.728, 1.755]}, "charge_0": {"change_in_formation_energy_meV": [-66, 0, 41], "mean_distance_from_an_empty_site_of_N_to_its_neighbours_Å": [1.613, 1.644, 1.67]}, "charge_-1": {"change_in_formation_energy_meV": [-75, 0, 61], "mean_distance_from_an_empty_site_of_N_to_its_neighbours_Å": [1.536, 1.551, 1.566]}, "(+1/0)_above_the_valence_band_eV": [2.864, 2.852, 2.835], "(0/-1)_between_different_centres_above_the_valence_band_eV": [2.986, 2.995, 3.015]}, "biaxial_strain_on_(0 0 1)": {"strain_%": [-2.0, -1.0, 0.0, 1.0, 2.0], "stress_GPa": [-12.24, -6.02, 0.0, 5.8, 11.34], "volume_change_per_unit_strain": 1.59, "band_gap_eV": [5.433, 5.61, 5.784, 5.918, 5.763], "rise_of_the_valence_top_beyond_its_mean_slope_meV": [2, 1, 0, 1, 4], "charge_+1": {"change_in_formation_energy_meV": [-259, -106, 0, 58, 71], "the_same_at_the_conduction_band_meV": [-610, -280, 0, 193, 50], "mean_distance_from_an_empty_site_of_N_to_its_neighbours_Å": [1.65, 1.687, 1.728, 1.771, 1.816]}, "charge_0": {"change_in_formation_energy_meV": [-210, -84, 0, 27, 10], "mean_distance_from_an_empty_site_of_N_to_its_neighbours_Å": [1.572, 1.602, 1.644, 1.684, 1.722]}, "charge_-1": {"change_in_formation_energy_meV": [-606, -296, 0, 281, 543], "mean_distance_from_an_empty_site_of_N_to_its_neighbours_Å": [1.53, 1.54, 1.551, 1.562, 1.573]}, "(+1/0)_above_the_valence_band_eV": [2.902, 2.874, 2.852, 2.821, 2.791], "(0/-1)_between_different_centres_above_the_valence_band_eV": [2.598, 2.782, 2.995, 3.249, 3.528], "notes": ["At -2% and -1%, the two levels of the charge 0 are in reverse order, so these forms give it no stable range there, though another of its centres might."]}, "uniaxial_stress_along_[1 0 0]_unless_another_is_named": {"strain_%": [-1.0, 0.0, 1.0], "stress_GPa": [-3.38, 0.0, 3.43], "volume_change_per_unit_strain": 0.46, "band_gap_eV": [5.732, 5.784, 5.831], "charge_+1": {"change_in_formation_energy_meV": [-27, 0, 19], "the_same_at_the_conduction_band_meV": [-79, 0, 67], "mean_distance_from_an_empty_site_of_N_to_its_neighbours_Å": [1.716, 1.728, 1.74]}, "charge_0": {"direction": ["[0 1 0]", null, "[1 1 0]"], "change_in_formation_energy_meV": [-128, 0, -90], "mean_distance_from_an_empty_site_of_N_to_its_neighbours_Å": [1.636, 1.644, 1.649]}, "charge_-1": {"direction": ["[0 1 0]", null, "[1 1 0]"], "change_in_formation_energy_meV": [-147, 0, 16], "mean_distance_from_an_empty_site_of_N_to_its_neighbours_Å": [1.545, 1.551, 1.548]}, "(+1/0)_above_the_valence_band_eV": [2.752, 2.852, 2.743], "(0/-1)_between_different_centres_above_the_valence_band_eV": [2.976, 2.995, 3.101]}}, "run_times": ["HSE06 relaxation and search for lower states of the perfect supercell, in the DFT code (168 atoms): 25 s on one H200.", "HSE06 relaxation and search for lower states, in the DFT code, 2 runs (167 atoms): 27 to 30 s each on one H100.", "HSE06 relaxations and searches for lower states under strain of the perfect supercell, in the DFT code, 4 runs (168 atoms): 36 to 72 s each on one H200.", "HSE06 relaxations and searches for lower states under strain, in the DFT code, 3 runs (167 atoms): 142 to 175 s each on one H200.", "HSE06 relaxation and search for lower states, in the DFT code, 2 runs (167 atoms): 24 to 40 s each on one H200.", "HSE06 relaxations and searches for lower states under strain of the perfect supercell, in the DFT code (168 atoms): 38 s on one H100.", "DD-r²SCAN relaxation and search for lower states of the perfect supercell, in the DFT code (168 atoms): 33 s on one H100.", "DD-r²SCAN relaxation and search for lower states, in the DFT code, 2 runs (167 atoms): 34 to 40 s each on one H200.", "DD-r²SCAN relaxation and search for lower states, in the DFT code (167 atoms): 37 s on one H100.", "r²SCAN relaxation and search for lower states of the perfect supercell, in the DFT code (168 atoms): 95 s on 8 vCPUs (AMD EPYC).", "r²SCAN relaxation and search for lower states, in the DFT code, 3 runs (167 atoms): 79 to 165 s each on 8 vCPUs (AMD EPYC)."]}